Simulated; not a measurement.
{"series": "Interstitial Cl at the 1/2⟨111⟩ screw dislocation in bcc elements", "what_changes": "the host", "about": "These values are gathered from the members' own records, and the series may have further members that aren't given here. A pair of members is compared in the methods that have both. The methods disagree on it if two put it in opposite orders, each by more than any stated margin, and it's otherwise too close to tell if one is within that margin. Signs are counted likewise. A percentage is null where the mean size is within the margin. Agreement between methods doesn't show that they're right.", "quantities": [{"quantity": "the binding energy at the best place found, in eV (positive for attraction)", "methods_and_checks": ["Plane-wave PAW DFT, on periodic arrays of dislocations 1 to 4 nm apart. PBEsol relaxed the structures, or RPBE those of Fe, Co and Ni, and the other methods are single points. This kind of calculation narrowly missed its check against measurements. r²SCAN gave 9 of 13 bindings within a factor of 1.5 (median error 18%), while H in Al, N in Fe, O in Ta and Ag in Al were 36 to 70% too weak. Differences between like cases had 13 of 16 signs right, but a median error of 53%, where 50% was allowed. That covers only the hosts Al, Fe, Ni, Cu, Ag, Ta and W."], "members": [{"member": "Nb", "PBEsol": 0.43, "r²SCAN": 0.29, "RPBE": 0.4}, {"member": "Mo", "PBEsol": 3.48, "r²SCAN": 3.51, "RPBE": 3.23}, {"member": "Ta", "PBEsol": 0.66, "r²SCAN": 0.58, "RPBE": 0.64}, {"member": "W", "PBEsol": 4.12, "r²SCAN": 4.14, "RPBE": 3.79}], "agreement": {"margin": 0.03, "all methods": {"on_each_member's_sign": {"agree": 4, "disagree": 0}, "on_each_pair's_order": {"agree": 6, "disagree": 0}}, "r²SCAN against PBEsol": {"on_each_member's_sign": {"agree": 4, "disagree": 0}, "on_each_pair's_order": {"agree": 6, "disagree": 0}, "mean_difference": -0.0425, "mean_absolute_difference_as_percent_of_the_mean_size": 3.1, "mean_absolute_difference_in_changes_between_members_as_percent_of_their_mean_size": 4.4}, "RPBE against PBEsol": {"on_each_member's_sign": {"agree": 4, "disagree": 0}, "on_each_pair's_order": {"agree": 6, "disagree": 0}, "mean_difference": -0.158, "mean_absolute_difference_as_percent_of_the_mean_size": 7.2, "mean_absolute_difference_in_changes_between_members_as_percent_of_their_mean_size": 8.3}}}]}